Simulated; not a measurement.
{"material": "R-3m RbHoS₂(0001) on P-3m1 SrMg₂Bi₂(0001)", "family": "junctions of semiconductors and insulators", "design": {"substrate": "SrMg2Bi2", "film": "RbHoS2", "fit": 1}, "method": "One abrupt interface between two stoichiometric slabs in vacuum, at 0 K, with the film strained to the substrate. Indices are on the axes of each space group's standard setting. Each crystal was relaxed beforehand in r²SCAN+rVV10 in VASP. The learned potential PET-MAD ranked its faces and endings, and with D3 chose the arrangement, and but for magnetic metals and some other magnets set the film's thinning and inner displacements and each slab's far face, which DFT holds as they are. r²SCAN+rVV10 in our DFT code (PAW, 480 eV, dipole correction) relaxed up to 6 Å on each side of the interface, and the same atoms of each slab alone, for up to three pairs of endings. The values are those of the pair with the highest work of separation less the cost of its two cuts, which is the potential's less what the bare slabs gain in DFT. Band edges are those of the unstrained bulk crystals in HSE06, plus any spin–orbit shift, lined up by the atoms' potentials in each slab's middle, and followed to the interface along any field there. The spin–orbit shifts of SrMg₂Bi₂ are HSE06's own, on that build. They're how far the whole zone's edges move, against the mean potential, when the coupling is turned on. The spin–orbit shifts of RbHoS₂ are from r²SCAN in VASP.", "check_against_measurements": {"summary": "The valence offsets were compared with published measurements on 103 pairs, whatever face was measured, and the conduction offsets on 40, many of them derived from measured gaps. They were 0.91 and 0.93 eV off (root mean square). Half of the valence offsets were within 0.38 eV, but 19 missed by over 1 eV, and the worst by 3.9 eV. Sorted afterwards, those with a face that is said to be made neutral by a partly filled plane, or with a warning of a field, did no better than predicting no change, and those with a gap of over 6 eV were about 1.2 eV off. The work and the dipole are unchecked. About a fifth of the library was added after this comparison: most of its magnets, ordered alloys and semimetals, every crystal of over 24 atoms, and those with Pr, Nd or a noble gas.", "properties": {"valence offset": {"bar": "missed, with a mean error in a change of 0.92 eV, against a bar of 0.35 and 1.76 for predicting no change", "least_change_taken_as_resolved": "0.95 eV"}, "conduction offset": {"bar": "missed, with a mean error in a change of 0.70 eV, against a bar of 0.35 and 1.42 for predicting no change", "least_change_taken_as_resolved": "0.95 eV"}}}, "known_limit": "Where our DFT code holds a lanthanide's 4f shell in the core, it uses pslibrary's PAW files with an added f projector. That projector was set by agreement with VASP, so a repeat in VASP isn't wholly independent. Our DFT code often warns that a k-mesh, which is shifted off Γ, lacks the crystal's symmetry. For 107 bulk crystals with that warning, the HSE06 gaps were within 0.1 eV of VASP's. Its effect on the slabs is untested.", "warnings": ["The 4f electrons of Ho are held in the core, as for a trivalent atom, by pslibrary's PAW files with an added f projector that was set by agreement with VASP.", "Nothing tests how far the two crystals would react in time, or whether this interface could be grown. Other faces, endings or oxygen contents can give very different values."], "caution": "Some of these results are doubtful; see the notes after them.", "substrate": {"formula": "SrMg2Bi2", "space_group": "P-3m1", "lattice_lengths_A": [4.796, 4.796, 7.939], "face": "(0001)", "cells_in_the_ending": 1, "outer_planes_before_relaxing": "Mg, Bi at 1.0 Å, Sr at 3.0 Å", "on_the_relaxed_bare_face": "each element's outermost atom lies at a depth of 0.0 Å for Mg, 0.6 Å for Bi and 2.7 Å for Sr", "hse06_gap_eV": 0.48, "r2scan_rvv10_gap_without_spin_orbit_coupling_eV": 1.14, "spin_orbit_coupling_included": true, "bare_ionisation_energy_eV": 3.39, "bare_electron_affinity_eV": 2.91}, "film": {"formula": "RbHoS2", "space_group": "R-3m", "lattice_lengths_A": [4.022, 4.022, 22.815], "face": "(0001)", "cells_in_the_ending": 2, "outer_planes_before_relaxing": "Rb, S₂ at 2.3 Å", "on_the_relaxed_bare_face": "each element's outermost atom lies at a depth of 0.0 Å for Rb, 2.0 Å for S and 3.4 Å for Ho", "note": "The lattice lengths are the unstrained crystal's, and the bare levels the strained film's.", "hse06_gap_eV": 3.16, "r2scan_rvv10_gap_without_spin_orbit_coupling_eV": 2.62, "spin_orbit_coupling_included": true, "bare_ionisation_energy_eV": 2.4, "bare_electron_affinity_eV": -0.76}, "fit": "4 cells of RbHoS₂(0001) on 3 of SrMg₂Bi₂(0001), with [11-20] along [1-100], in 59.8 Å² and 93 atoms; the film is strained by +3.2% and +3.2% in the plane and −2.3% along its normal", "values": {"valence_offset_eV": 0.18, "conduction_offset_eV": 2.85, "work_of_separation_J_per_m2": 0.17, "shortest_distance_across_A": 3.68, "interface_dipole_eV": -0.82, "alignment": "staggered (type II), with the lower conduction edge in SrMg₂Bi₂ and the higher valence edge in RbHoS₂"}, "standard_errors": {}, "definitions": {"valence_offset_eV": "The film's valence edge less the substrate's.", "conduction_offset_eV": "The film's conduction edge less the substrate's.", "work_of_separation_J_per_m2": "The energy to part the interface into two relaxed slabs, with the film still strained.", "shortest_distance_across_A": "The shortest distance between an atom of the substrate and one of the film.", "interface_dipole_eV": "How far joining raises the film's levels against the substrate's, from where a common vacuum level puts them."}, "search": ["the learned potential PET-MAD, with D3's dispersion, relaxed 32 placings, and has a work of separation of 0.23 J/m² for this one", "SrMg₂Bi₂ ends, before relaxing and in one cell of its face, in Mg, Bi at 1.0 Å, Sr at 3.0 Å", "RbHoS₂(0001) is made neutral by a partly filled outer plane, and ends, before relaxing and in 2 cells of its face, in Rb, S₂ at 2.3 Å", "the potential has no spin, and was given Y in place of Ho"], "other_endings": [], "bonding": "shortest distance across 3.68 Å (Rb–Mg, the film's atom first); contacts within 1.17 times their covalent radii and 0.7 Å of both atoms' shortest: Rb–Mg 6.7 per nm² at 3.68–4.16 Å, Rb–Bi 3.3 per nm² at 3.86–3.99 Å", "structure": {"cell_A": [[0.0, 8.307, 0.0], [-7.194, -4.153, 0.0], [0.0, 0.0, 60.48]], "symbols": "Mg Bi Sr Bi Mg Mg Bi Sr Bi Mg Mg Bi Sr Bi Mg Mg Bi Sr Bi Mg Mg Bi Sr Bi Mg Mg Bi Sr Bi Mg Mg Bi Sr Bi Mg Mg Bi Sr Bi Mg Mg Bi Sr Bi Mg Rb S S Ho Ho S S Rb Rb S S Ho Ho S S Rb Rb S S Ho Ho S S Rb Rb S S Ho Ho S S Rb Rb S S Ho Ho S S Rb Rb S S Ho Ho S S Rb", "substrate_atoms": 45, "positions_from_the_learned_potential_A": [[-2.4, 1.39, 7.27], [-4.8, 2.77, 7.84], [-4.79, 0.0, 9.97], [-2.4, 1.38, 12.0], [-4.8, 2.77, 12.96], [-2.4, 1.38, 14.95], [-4.8, 2.77, 15.91], [-4.8, 0.0, 17.92], [-2.4, 1.38, 19.93], [-4.8, 2.77, 20.9], [-2.4, 1.38, 22.89], [-4.8, 2.77, 23.85], [-4.82, -0.02, 25.82], [-2.38, 1.4, 28.05], [-4.84, 2.77, 28.27], [-4.8, -2.77, 7.27], [-0.0, 2.77, 7.84], [-7.19, -4.15, 9.97], [-4.8, -2.77, 12.0], [-0.0, 2.77, 12.96], [-4.8, -2.77, 14.95], [-0.0, 2.77, 15.91], [0.0, 0.0, 17.92], [-4.8, -2.77, 19.93], [-0.0, 2.77, 20.9], [-4.8, -2.77, 22.89], [-0.0, 2.77, 23.85], [-0.02, 0.03, 25.81], [-4.84, -2.72, 28.03], [-0.03, 2.73, 28.9], [-0.0, 5.54, 7.27], [-2.4, -1.38, 7.84], [-2.39, 4.16, 9.97], [-0.0, 5.54, 12.0], [-2.4, 6.92, 12.96], [-0.0, 5.54, 14.95], [-2.4, 6.92, 15.91], [-2.4, 4.15, 17.92], [-0.0, 5.54, 19.93], [-2.4, 6.92, 20.9], [-0.0, 5.54, 22.89], [-2.4, 6.92, 23.85], [-2.36, 4.14, 25.82], [-7.19, 1.29, 28.07], [-2.35, 6.9, 28.41], [-3.85, 4.42, 53.21], [-1.49, 4.42, 51.17], [-5.05, 2.34, 51.2], [-6.3, 4.42, 49.79], [-2.65, 2.34, 49.73], [-3.89, 4.42, 48.32], [-0.26, 6.5, 48.32], [-5.07, 2.35, 46.03], [-1.47, 4.42, 46.03], [-2.67, 2.34, 43.73], [-6.27, 4.42, 43.73], [-0.27, 6.5, 42.32], [-3.87, 4.42, 42.32], [-5.07, 2.35, 40.91], [-1.47, 4.42, 40.91], [-6.27, 4.42, 38.6], [-2.67, 2.35, 38.6], [-3.86, 4.42, 36.37], [-0.29, 6.5, 36.37], [-1.45, 4.42, 34.87], [-5.09, 2.34, 34.92], [-6.25, 4.43, 33.5], [-2.68, 2.33, 33.49], [-3.81, 4.41, 31.47], [-3.85, 0.26, 53.21], [-1.49, 0.27, 51.17], [-5.05, -1.81, 51.2], [-6.3, 0.26, 49.79], [-2.65, 6.49, 49.73], [-3.89, 0.27, 48.32], [-0.26, 2.34, 48.32], [-5.07, -1.81, 46.03], [-1.47, 0.27, 46.03], [-2.67, 6.5, 43.73], [-6.27, 0.27, 43.73], [-0.27, 2.35, 42.32], [-3.87, 0.27, 42.32], [-5.07, -1.81, 40.91], [-1.47, 0.27, 40.91], [-6.27, 0.27, 38.6], [-2.67, 6.5, 38.6], [-3.86, 0.27, 36.37], [-0.29, 2.34, 36.37], [-1.44, 0.27, 34.86], [-5.09, -1.81, 34.92], [-6.28, 0.26, 33.51], [-2.68, 6.51, 33.49], [-3.96, 0.27, 31.44]], "relaxed_positions_A": [[-2.4, 1.39, 7.27], [-4.8, 2.77, 7.84], [-4.79, 0.0, 9.97], [-2.4, 1.38, 12.0], [-4.8, 2.77, 12.96], [-2.4, 1.38, 14.95], [-4.8, 2.77, 15.91], [-4.8, 0.0, 17.92], [-2.4, 1.38, 19.93], [-4.8, 2.77, 20.9], [-2.4, 1.38, 22.89], [-4.8, 2.77, 23.85], [-4.8, -0.02, 25.85], [-2.39, 1.4, 28.01], [-4.85, 2.78, 28.42], [-4.8, -2.77, 7.27], [-0.0, 2.77, 7.84], [-7.19, -4.15, 9.97], [-4.8, -2.77, 12.0], [0.0, 2.77, 12.96], [-4.8, -2.77, 14.95], [0.0, 2.77, 15.91], [0.0, 0.0, 17.92], [-4.8, -2.77, 19.93], [0.0, 2.77, 20.9], [-4.8, -2.77, 22.89], [0.0, 2.77, 23.85], [-0.01, 0.02, 25.86], [-4.81, -2.72, 28.0], [-0.02, 2.73, 28.91], [-0.0, 5.54, 7.27], [-2.4, -1.38, 7.84], [-2.39, 4.16, 9.97], [0.0, 5.54, 12.0], [-2.4, 6.92, 12.96], [0.0, 5.54, 14.95], [-2.4, 6.92, 15.91], [-2.4, 4.15, 17.92], [0.0, 5.54, 19.93], [-2.4, 6.92, 20.9], [0.0, 5.54, 22.89], [-2.4, 6.92, 23.85], [-2.38, 4.14, 25.86], [-7.19, 1.3, 27.98], [-2.32, 6.91, 28.56], [-3.85, 4.41, 53.23], [-1.49, 4.41, 51.18], [-5.05, 2.34, 51.22], [-6.3, 4.41, 49.8], [-2.65, 2.34, 49.74], [-3.89, 4.42, 48.33], [-0.26, 6.49, 48.33], [-5.07, 2.34, 46.05], [-1.47, 4.42, 46.05], [-2.67, 2.34, 43.74], [-6.27, 4.42, 43.74], [-0.28, 6.49, 42.33], [-3.87, 4.42, 42.33], [-5.07, 2.34, 40.92], [-1.48, 4.42, 40.92], [-6.27, 4.42, 38.62], [-2.67, 2.34, 38.62], [-3.86, 4.42, 36.31], [-0.29, 6.49, 36.31], [-1.45, 4.41, 34.88], [-5.1, 2.34, 34.92], [-6.25, 4.42, 33.49], [-2.67, 2.33, 33.49], [-3.81, 4.42, 31.54], [-3.85, 0.26, 53.23], [-1.49, 0.26, 51.18], [-5.05, -1.82, 51.22], [-6.3, 0.26, 49.8], [-2.65, 6.49, 49.74], [-3.89, 0.26, 48.33], [-0.26, 2.34, 48.33], [-5.07, -1.81, 46.05], [-1.47, 0.26, 46.05], [-2.67, 6.49, 43.74], [-6.27, 0.26, 43.74], [-0.28, 2.34, 42.33], [-3.87, 0.26, 42.33], [-5.07, -1.81, 40.92], [-1.48, 0.26, 40.92], [-6.27, 0.26, 38.62], [-2.67, 6.49, 38.62], [-3.86, 0.26, 36.31], [-0.29, 2.34, 36.31], [-1.44, 0.26, 34.87], [-5.1, -1.82, 34.92], [-6.29, 0.25, 33.5], [-2.67, 6.51, 33.47], [-3.96, 0.28, 31.51]], "largest_force_eV_per_A": 0.014}, "notes_on_the_results": {"warnings": ["In the slab of RbHoS₂, the elements' potentials have shifted from the bulk's by amounts that differ by 0.45 eV, and their mean places its edges.", "RbHoS₂'s bare levels, and so the dipole, are those of its partly filled plane, and may be far from a real surface's. So may the line-up, where the crystals hardly bond.", "The comparison with measurements had no search of the whole zone, and took every spin–orbit shift from r²SCAN, so it doesn't test how the edges of SrMg₂Bi₂ are found here."]}, "run_times": ["structure search with the learned potential PET-MAD and D3 (93 atoms): 91 s on 16 vCPUs (Intel Xeon).", "r²SCAN+rVV10 potentials and edges of a bulk crystal in our DFT code, 2 runs (4 to 5 atoms): 5 s each on 16 vCPUs (AMD EPYC).", "HSE06 band edges of a bulk crystal in our DFT code (5 atoms): 10 s on 16 vCPUs (AMD EPYC).", "HSE06 band edges of a bulk crystal in our DFT code (4 atoms): 28 s on 16 vCPUs (Intel Xeon).", "r²SCAN+rVV10 relaxation of a slab in our DFT code, 3 runs (45 to 93 atoms): 33 to 208 s each on 16 vCPUs (AMD EPYC, Intel Xeon).", "r²SCAN+rVV10 single point of a slab in our DFT code, 3 runs (45 to 93 atoms): 33 to 234 s each on 16 vCPUs (AMD EPYC, Intel Xeon).", "HSE06 band edges of SrMg₂Bi₂, at listed points and over the zone, in our DFT code (5 atoms): 22 s on 16 vCPUs (Intel Xeon).", "HSE06 band edges of SrMg₂Bi₂ over the zone, without and with spin–orbit coupling, each started from r²SCAN, in our DFT code (5 atoms): 219 s on 16 vCPUs (Intel Xeon).", "HSE06 band edges of RbHoS₂, at listed points and over the zone, in our DFT code (4 atoms): 12 s on 16 vCPUs (Intel Xeon)."]}